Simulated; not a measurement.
{"material": "Fm-3m Mg₂Sn(111) on P-4m2 InGaAs₂(100) [zincblende (110)]", "family": "junctions of semiconductors and insulators", "design": {"substrate": "InGaAs2", "film": "Mg2Sn", "fit": 1}, "method": "One abrupt interface between two stoichiometric slabs in vacuum, at 0 K, with the film strained to the substrate. Indices are on the axes of each space group's standard setting. Each crystal was relaxed beforehand in r²SCAN+rVV10 in VASP. The learned potential PET-MAD ranked its faces and endings, and with D3 chose the arrangement, and but for magnetic metals and some other magnets set the film's thinning and inner displacements and each slab's far face, which DFT holds as they are. r²SCAN+rVV10 in our DFT code (PAW, 480 eV, dipole correction) relaxed up to 6 Å on each side of the interface, and the same atoms of each slab alone, for up to three pairs of endings. The values are those of the pair with the highest work of separation less the cost of its two cuts, which is the potential's less what the bare slabs gain in DFT. Band edges are those of the unstrained bulk crystals in HSE06, plus any spin–orbit shift from r²SCAN in VASP, lined up by the atoms' potentials in each slab's middle, and followed to the interface along any field there.", "check_against_measurements": {"summary": "The valence offsets were compared with published measurements on 103 pairs, whatever face was measured, and the conduction offsets on 40, many of them derived from measured gaps. They were 0.91 and 0.93 eV off (root mean square). Half of the valence offsets were within 0.38 eV, but 19 missed by over 1 eV, and the worst by 3.9 eV. Sorted afterwards, those with a face that is said to be made neutral by a partly filled plane, or with a warning of a field, did no better than predicting no change, and those with a gap of over 6 eV were about 1.2 eV off. The work and the dipole are unchecked. About a fifth of the library was added after this comparison: most of its magnets, ordered alloys and semimetals, every crystal of over 24 atoms, and those with Pr, Nd or a noble gas.", "properties": {"valence offset": {"bar": "missed, with a mean error in a change of 0.92 eV, against a bar of 0.35 and 1.76 for predicting no change", "least_change_taken_as_resolved": "0.95 eV"}, "conduction offset": {"bar": "missed, with a mean error in a change of 0.70 eV, against a bar of 0.35 and 1.42 for predicting no change", "least_change_taken_as_resolved": "0.95 eV"}}}, "known_limit": "Our DFT code often warns that a k-mesh, which is shifted off Γ, lacks the crystal's symmetry. For 107 bulk crystals with that warning, the HSE06 gaps were within 0.1 eV of VASP's. Its effect on the slabs is untested.", "warnings": ["Under this face, InGaAs₂'s ordered cell has planes with unlike shares of In and Ga, where a random alloy's are alike. So its bare levels and the values belong to this ordering and ending, and needn't be the alloy's.", "InGaAs₂ is a small ordered cell, which stands for a crystal whose mixed atoms are usually disordered. Its gap and band edges may differ from a random one's by a few tenths of an eV.", "Nothing tests how far the two crystals would react in time, or whether this interface could be grown. Other faces, endings or oxygen contents can give very different values."], "caution": "Some of these results are doubtful; see the notes after them.", "substrate": {"formula": "InGaAs2", "space_group": "P-4m2", "lattice_lengths_A": [4.129, 4.129, 5.929], "face": "(100)", "cells_in_the_ending": 1, "outer_planes_before_relaxing": "InAs, GaAs at 2.1 Å", "on_the_relaxed_bare_face": "each element's outermost atom lies at a depth of 0.0 Å for As, 0.7 Å for In and 2.2 Å for Ga", "hse06_gap_eV": 0.56, "r2scan_rvv10_gap_without_spin_orbit_coupling_eV": 0.33, "spin_orbit_coupling_included": true, "bare_ionisation_energy_eV": 4.96, "bare_electron_affinity_eV": 4.4}, "film": {"formula": "Mg2Sn", "space_group": "Fm-3m", "lattice_lengths_A": [6.737, 6.737, 6.737], "face": "(111)", "cells_in_the_ending": 1, "outer_planes_before_relaxing": "Mg, Sn at 1.0 Å, Mg at 1.9 Å", "on_the_relaxed_bare_face": "each element's outermost atom lies at a depth of 0.0 Å for Mg and 0.7 Å for Sn", "note": "The lattice lengths are the unstrained crystal's, and the bare levels the strained film's.", "hse06_gap_eV": 0.04, "r2scan_rvv10_gap_without_spin_orbit_coupling_eV": 0.2, "spin_orbit_coupling_included": true, "bare_ionisation_energy_eV": 3.19, "bare_electron_affinity_eV": 3.15}, "fit": "5 cells of Mg₂Sn(111) on 4 of InGaAs₂(100), with [1-21] along [010], in 97.9 Å² and 186 atoms; the film is strained by +0.1% and −0.4% in the plane and +0.2% along its normal", "values": {"valence_offset_eV": 0.62, "conduction_offset_eV": 0.1, "work_of_separation_J_per_m2": 0.77, "shortest_distance_across_A": 2.55, "interface_dipole_eV": -1.16, "alignment": "a broken gap (type III), with the lower conduction edge in InGaAs₂ and the higher valence edge in Mg₂Sn"}, "standard_errors": {"valence_offset_eV": 0.2, "conduction_offset_eV": 0.2, "interface_dipole_eV": 0.2}, "definitions": {"valence_offset_eV": "The film's valence edge less the substrate's.", "conduction_offset_eV": "The film's conduction edge less the substrate's.", "work_of_separation_J_per_m2": "The energy to part the interface into two relaxed slabs, with the film still strained.", "shortest_distance_across_A": "The shortest distance between an atom of the substrate and one of the film.", "interface_dipole_eV": "How far joining raises the film's levels against the substrate's, from where a common vacuum level puts them.", "standard_errors": "Rough allowances for tied endings, a field in a slab, charge in r²SCAN's bands or a semimetal's gap on the k-mesh. They aren't statistical, and leave out the method's own error."}, "search": ["the learned potential PET-MAD, with D3's dispersion, relaxed 32 placings of 2 pairs of endings, and has a work of separation of 0.81 J/m² for this one", "InGaAs₂ ends, before relaxing and in one cell of its face, in InAs, GaAs at 2.1 Å", "Mg₂Sn ends, before relaxing and in one cell of its face, in Mg, Sn at 1.0 Å, Mg at 1.9 Å", "InGaAs₂'s indices are on its ordered cell's axes, and its (100) is the (110) face of its parent zincblende"], "other_endings": ["in the same DFT with InGaAs₂ ending in GaAs, InAs at 2.1 Å, which ranks 0.16 J/m² behind: valence offset +0.86 eV, conduction offset +0.34 eV, dipole −1.13 eV and work of separation 0.61 J/m², with a bare ionisation energy of 5.18 eV for InGaAs₂ and Mg–As nearest across (its joined cell's furthest atom, of Ga, moved 0.55 Å; less sure, for charge in r²SCAN's own bands)"], "bonding": "shortest distance across 2.55 Å (Mg–As, the film's atom first); contacts within 1.17 times their covalent radii and 0.7 Å of both atoms' shortest: Mg–As 5.1 per nm² at 2.55–3.04 Å, Sn–In 3.1 per nm² at 3.01–3.13 Å, Mg–In 3.1 per nm² at 3.16–3.25 Å", "structure": {"cell_A": [[-8.257, 0.0, 0.0], [-4.129, -11.858, 0.0], [0.0, 0.0, 60.48]], "symbols": "Ga As In As Ga As In As Ga As In As Ga As In As Ga As In As Ga As In As Ga As In As Ga As In As Ga As In As Ga As In As Ga As In As Ga As In As Ga As In As Ga As In As Ga As In As Ga As In As Ga As In As Ga As In As Ga As In As Ga As In As Ga As In As Ga As In As Ga As In As Ga As In As Mg Sn Mg Mg Sn Mg Mg Sn Mg Mg Sn Mg Mg Sn Mg Mg Sn Mg Mg Sn Mg Mg Sn Mg Mg Sn Mg Mg Sn Mg Mg Sn Mg Mg Sn Mg Mg Sn Mg Mg Sn Mg Mg Sn Mg Mg Sn Mg Mg Sn Mg Mg Sn Mg Mg Sn Mg Mg Sn Mg Mg Sn Mg Mg Sn Mg Mg Sn Mg Mg Sn Mg Mg Sn Mg Mg Sn Mg Mg Sn Mg Mg Sn Mg Mg Sn Mg Mg Sn Mg", "substrate_atoms": 96, "positions_from_the_learned_potential_A": [[-6.2, -3.36, 7.79], [-8.26, -4.46, 7.02], [-8.26, -5.9, 9.25], [-6.19, -1.58, 9.45], [-6.19, -2.98, 11.49], [-8.26, -4.36, 11.42], [-8.26, -5.93, 13.52], [-6.19, -1.6, 13.52], [-6.19, -2.96, 15.59], [-8.26, -4.33, 15.59], [-8.26, -5.93, 17.65], [-6.19, -1.6, 17.65], [-6.19, -2.96, 19.72], [-8.26, -4.33, 19.72], [-8.26, -5.93, 21.78], [-6.19, -1.6, 21.78], [-6.19, -2.96, 23.85], [-8.26, -4.33, 23.85], [-8.24, -5.91, 25.94], [-6.2, -1.57, 25.87], [-6.18, -2.89, 27.92], [-8.21, -4.29, 28.03], [-8.21, -5.9, 30.11], [-6.21, -1.73, 30.12], [-2.07, -3.36, 7.79], [-4.13, -4.46, 7.02], [-4.13, -5.9, 9.25], [-2.07, -1.58, 9.45], [-2.06, -2.98, 11.49], [-4.13, -4.36, 11.42], [-4.13, -5.93, 13.52], [-2.06, -1.6, 13.52], [-2.06, -2.96, 15.59], [-4.13, -4.33, 15.59], [-4.13, -5.93, 17.65], [-2.06, -1.6, 17.65], [-2.06, -2.96, 19.72], [-4.13, -4.33, 19.72], [-4.13, -5.93, 21.78], [-2.06, -1.6, 21.78], [-2.06, -2.96, 23.85], [-4.13, -4.33, 23.85], [-4.14, -5.88, 25.96], [-2.05, -1.6, 25.89], [-2.06, -3.0, 27.91], [-4.16, -4.32, 28.1], [-4.2, -6.09, 30.11], [-2.04, -1.62, 29.91], [-6.2, -9.29, 7.79], [-8.26, -10.39, 7.02], [-8.26, -11.83, 9.25], [-6.19, -7.51, 9.45], [-6.19, -8.91, 11.49], [-8.26, -10.29, 11.42], [-4.13, 0.0, 13.52], [-6.19, -7.53, 13.52], [-6.19, -8.89, 15.59], [-8.26, -10.26, 15.59], [-4.13, 0.0, 17.65], [-6.19, -7.53, 17.65], [-6.19, -8.89, 19.72], [-8.26, -10.26, 19.72], [-4.13, 0.0, 21.78], [-6.19, -7.53, 21.78], [-6.19, -8.89, 23.85], [-8.26, -10.26, 23.85], [-4.12, -0.01, 25.88], [-6.18, -7.51, 25.87], [-6.2, -8.87, 27.9], [-8.28, -10.21, 27.93], [-4.14, -0.16, 29.77], [-6.25, -7.67, 29.99], [-10.33, -9.29, 7.79], [-4.13, -10.39, 7.02], [-4.13, -11.83, 9.25], [-10.32, -7.51, 9.45], [-10.32, -8.91, 11.49], [-4.13, -10.29, 11.42], [0.0, 0.0, 13.52], [-10.32, -7.53, 13.52], [-10.32, -8.89, 15.59], [-4.13, -10.26, 15.59], [0.0, 0.0, 17.65], [-10.32, -7.53, 17.65], [-10.32, -8.89, 19.72], [-4.13, -10.26, 19.72], [0.0, 0.0, 21.78], [-10.32, -7.53, 21.78], [-10.32, -8.89, 23.85], [-4.13, -10.26, 23.85], [-4.13, -11.82, 25.95], [-10.33, -7.49, 25.88], [-10.33, -8.83, 27.92], [-4.11, -10.23, 28.06], [-8.26, -0.03, 30.12], [-10.29, -7.49, 29.95], [-4.38, -11.66, 53.46], [-1.63, -2.17, 52.81], [-7.13, -11.66, 51.72], [-1.62, -2.17, 49.84], [-7.13, -11.66, 48.83], [-4.38, -11.66, 47.86], [-7.13, -11.66, 45.91], [-4.38, -11.66, 44.93], [-1.63, -2.17, 43.96], [-4.38, -11.66, 42.01], [-1.63, -2.17, 41.03], [-7.13, -11.66, 40.06], [-1.63, -2.17, 38.11], [-7.13, -11.66, 37.13], [-4.38, -11.64, 36.14], [-7.15, -11.63, 34.22], [-4.44, -11.59, 33.11], [-1.79, -2.26, 32.36], [-4.38, -2.17, 53.46], [-5.76, -4.54, 52.81], [-7.13, -2.17, 51.72], [-5.75, -4.54, 49.84], [-7.13, -2.17, 48.83], [-4.38, -2.17, 47.86], [-7.13, -2.17, 45.91], [-4.38, -2.17, 44.93], [-5.76, -4.54, 43.96], [-4.38, -2.17, 42.01], [-5.76, -4.54, 41.03], [-7.13, -2.17, 40.06], [-5.76, -4.54, 38.11], [-7.13, -2.17, 37.13], [-4.38, -2.17, 36.26], [-7.18, -2.2, 34.19], [-4.4, -2.15, 33.49], [-5.79, -3.94, 31.86], [-4.38, -6.91, 53.46], [-5.76, -9.29, 52.81], [-7.13, -6.91, 51.72], [-5.75, -9.28, 49.84], [-7.13, -6.91, 48.83], [-4.38, -6.91, 47.86], [-7.13, -6.91, 45.91], [-4.38, -6.91, 44.93], [-5.76, -9.28, 43.96], [-4.38, -6.91, 42.01], [-5.76, -9.28, 41.03], [-7.13, -6.91, 40.06], [-5.76, -9.28, 38.11], [-7.13, -6.91, 37.13], [-4.39, -6.88, 36.12], [-7.18, -6.92, 34.18], [-4.5, -6.74, 33.21], [-5.89, -9.13, 32.14], [-8.51, -4.54, 53.46], [-9.89, -6.92, 52.81], [-3.0, -4.54, 51.72], [-9.88, -6.91, 49.84], [-3.0, -4.54, 48.83], [-8.51, -4.54, 47.86], [-3.0, -4.54, 45.91], [-8.51, -4.54, 44.93], [-9.88, -6.91, 43.96], [-8.51, -4.54, 42.01], [-9.88, -6.91, 41.03], [-3.0, -4.54, 40.06], [-9.88, -6.91, 38.11], [-3.0, -4.54, 37.13], [-8.5, -4.57, 36.09], [-3.03, -4.53, 34.21], [-8.48, -4.6, 32.98], [-10.02, -7.09, 32.46], [-8.51, -9.29, 53.46], [-9.89, -11.66, 52.81], [-11.26, -9.29, 51.72], [-9.88, -11.66, 49.84], [-11.26, -9.28, 48.83], [-8.51, -9.28, 47.86], [-11.26, -9.28, 45.91], [-8.51, -9.28, 44.93], [-9.88, -11.66, 43.96], [-8.51, -9.28, 42.01], [-9.88, -11.66, 41.03], [-11.26, -9.28, 40.06], [-9.88, -11.66, 38.11], [-11.26, -9.28, 37.13], [-8.52, -9.31, 36.12], [-11.35, -9.27, 34.17], [-8.56, -9.37, 33.24], [-9.91, -11.76, 32.4]], "relaxed_positions_A": [[-6.2, -3.36, 7.79], [-8.26, -4.46, 7.02], [-8.26, -5.9, 9.25], [-6.19, -1.58, 9.45], [-6.19, -2.98, 11.49], [-8.26, -4.36, 11.42], [-8.26, -5.93, 13.52], [-6.19, -1.6, 13.52], [-6.19, -2.96, 15.59], [-8.26, -4.33, 15.59], [-8.26, -5.93, 17.65], [-6.19, -1.6, 17.65], [-6.19, -2.96, 19.72], [-8.26, -4.33, 19.72], [-8.26, -5.93, 21.78], [-6.19, -1.6, 21.78], [-6.19, -2.96, 23.85], [-8.26, -4.33, 23.85], [-8.24, -5.91, 25.95], [-6.21, -1.57, 25.85], [-6.19, -2.88, 27.9], [-8.22, -4.29, 28.03], [-8.23, -5.88, 30.14], [-6.23, -1.75, 30.09], [-2.07, -3.36, 7.79], [-4.13, -4.46, 7.02], [-4.13, -5.9, 9.25], [-2.07, -1.58, 9.45], [-2.06, -2.98, 11.49], [-4.13, -4.36, 11.42], [-4.13, -5.93, 13.52], [-2.06, -1.6, 13.52], [-2.06, -2.96, 15.59], [-4.13, -4.33, 15.59], [-4.13, -5.93, 17.65], [-2.06, -1.6, 17.65], [-2.06, -2.96, 19.72], [-4.13, -4.33, 19.72], [-4.13, -5.93, 21.78], [-2.06, -1.6, 21.78], [-2.06, -2.96, 23.85], [-4.13, -4.33, 23.85], [-4.14, -5.89, 25.97], [-2.06, -1.6, 25.88], [-2.07, -3.01, 27.9], [-4.17, -4.32, 28.1], [-4.18, -6.12, 30.12], [-2.02, -1.63, 29.9], [-6.2, -9.29, 7.79], [-8.26, -10.39, 7.02], [-8.26, -11.83, 9.25], [-6.19, -7.51, 9.45], [-6.19, -8.91, 11.49], [-8.26, -10.29, 11.42], [-4.13, 0.0, 13.52], [-6.19, -7.53, 13.52], [-6.19, -8.89, 15.59], [-8.26, -10.26, 15.59], [-4.13, 0.0, 17.65], [-6.19, -7.53, 17.65], [-6.19, -8.89, 19.72], [-8.26, -10.26, 19.72], [-4.13, 0.0, 21.78], [-6.19, -7.53, 21.78], [-6.19, -8.89, 23.85], [-8.26, -10.26, 23.85], [-4.12, -0.01, 25.9], [-6.19, -7.52, 25.87], [-6.21, -8.87, 27.91], [-8.28, -10.23, 27.95], [-4.13, -0.2, 29.78], [-6.27, -7.66, 29.99], [-10.33, -9.29, 7.79], [-4.13, -10.39, 7.02], [-4.13, -11.83, 9.25], [-10.32, -7.51, 9.45], [-10.32, -8.91, 11.49], [-4.13, -10.29, 11.42], [0.0, 0.0, 13.52], [-10.32, -7.53, 13.52], [-10.32, -8.89, 15.59], [-4.13, -10.26, 15.59], [0.0, 0.0, 17.65], [-10.32, -7.53, 17.65], [-10.32, -8.89, 19.72], [-4.13, -10.26, 19.72], [0.0, 0.0, 21.78], [-10.32, -7.53, 21.78], [-10.32, -8.89, 23.85], [-4.13, -10.26, 23.85], [-4.14, -11.82, 25.97], [-10.33, -7.49, 25.87], [-10.32, -8.83, 27.91], [-4.12, -10.22, 28.07], [-8.25, -0.02, 30.13], [-10.28, -7.53, 29.95], [-4.37, -11.65, 53.46], [-1.62, -2.16, 52.8], [-7.12, -11.65, 51.71], [-1.62, -2.16, 49.83], [-7.13, -11.65, 48.82], [-4.37, -11.65, 47.85], [-7.13, -11.65, 45.9], [-4.37, -11.65, 44.92], [-1.62, -2.16, 43.95], [-4.37, -11.65, 42.0], [-1.62, -2.16, 41.03], [-7.13, -11.65, 40.05], [-1.62, -2.16, 38.1], [-7.13, -11.65, 37.13], [-4.38, -11.63, 36.15], [-7.15, -11.63, 34.22], [-4.45, -11.59, 33.1], [-1.79, -2.24, 32.36], [-4.37, -2.16, 53.46], [-5.75, -4.54, 52.8], [-7.12, -2.16, 51.71], [-5.75, -4.53, 49.83], [-7.13, -2.16, 48.82], [-4.37, -2.16, 47.85], [-7.13, -2.16, 45.9], [-4.37, -2.16, 44.92], [-5.75, -4.53, 43.95], [-4.37, -2.16, 42.0], [-5.75, -4.53, 41.03], [-7.13, -2.16, 40.05], [-5.75, -4.53, 38.1], [-7.13, -2.16, 37.13], [-4.37, -2.16, 36.26], [-7.16, -2.19, 34.2], [-4.39, -2.13, 33.48], [-5.81, -3.93, 31.9], [-4.37, -6.91, 53.46], [-5.75, -9.28, 52.8], [-7.12, -6.91, 51.71], [-5.75, -9.28, 49.83], [-7.13, -6.9, 48.82], [-4.37, -6.9, 47.85], [-7.13, -6.9, 45.9], [-4.37, -6.9, 44.92], [-5.75, -9.28, 43.95], [-4.37, -6.9, 42.0], [-5.75, -9.28, 41.03], [-7.13, -6.9, 40.05], [-5.75, -9.28, 38.1], [-7.13, -6.9, 37.13], [-4.39, -6.85, 36.15], [-7.17, -6.89, 34.16], [-4.48, -6.72, 33.18], [-5.86, -9.11, 32.16], [-8.5, -4.53, 53.46], [-9.88, -6.91, 52.8], [-3.0, -4.53, 51.71], [-9.88, -6.9, 49.83], [-3.0, -4.53, 48.82], [-8.5, -4.53, 47.85], [-3.0, -4.53, 45.9], [-8.5, -4.53, 44.92], [-9.88, -6.9, 43.95], [-8.5, -4.53, 42.0], [-9.88, -6.9, 41.03], [-3.0, -4.53, 40.05], [-9.88, -6.9, 38.1], [-3.0, -4.53, 37.13], [-8.5, -4.57, 36.11], [-3.04, -4.51, 34.21], [-8.5, -4.59, 32.97], [-10.0, -7.09, 32.47], [-8.5, -9.28, 53.46], [-9.88, -11.65, 52.8], [-11.25, -9.28, 51.71], [-9.88, -11.65, 49.83], [-11.26, -9.28, 48.82], [-8.5, -9.28, 47.85], [-11.26, -9.28, 45.9], [-8.5, -9.28, 44.92], [-9.88, -11.65, 43.95], [-8.5, -9.28, 42.0], [-9.88, -11.65, 41.03], [-11.26, -9.28, 40.05], [-9.88, -11.65, 38.1], [-11.26, -9.28, 37.13], [-8.51, -9.31, 36.13], [-11.32, -9.28, 34.16], [-8.53, -9.37, 33.22], [-9.9, -11.75, 32.46]], "largest_force_eV_per_A": 0.034}, "notes_on_the_results": {"warnings": ["r²SCAN all but closes Mg₂Sn's gap, so its edges are less sure.", "In r²SCAN's narrower gaps the two crystals' bands overlap, so charge that passes between them may make the offsets too small."]}, "run_times": ["structure search with the learned potential PET-MAD and D3 (186 atoms): 441 s on 16 vCPUs (AMD EPYC).", "r²SCAN+rVV10 potentials and edges of a bulk crystal in our DFT code, 2 runs (3 to 4 atoms): 4 to 6 s each on 16 vCPUs (AMD EPYC).", "HSE06 band edges of a bulk crystal in our DFT code, 2 runs (3 to 4 atoms): 6 to 7 s each on 16 vCPUs (AMD EPYC).", "r²SCAN+rVV10 relaxation of a slab in our DFT code, 5 runs (90 to 186 atoms): 53 to 462 s each on 16 vCPUs (AMD EPYC, Intel Xeon).", "r²SCAN+rVV10 single point of a slab in our DFT code, 5 runs (90 to 186 atoms): 154 to 554 s each on 16 vCPUs (Intel Xeon)."]}